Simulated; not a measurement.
{"material": "P2₁/m TaS₃(10-1) on R-3m CdCl₂(0001)", "family": "metals on semiconductors and insulators", "design": {"substrate": "CdCl2", "film": "TaS3", "fit": 1}, "method": "One abrupt interface between two stoichiometric slabs in vacuum, at 0 K, with the film strained to the substrate. Indices are on the axes of each space group's standard setting. Each crystal was relaxed beforehand in r²SCAN+rVV10 in VASP. The learned potential PET-MAD ranked its faces and endings, and with D3 chose the arrangement, and but for magnetic metals and some other magnets set the film's thinning and inner displacements and each slab's far face, which DFT holds as they are. r²SCAN+rVV10 in our DFT code (PAW, 480 eV, dipole correction) relaxed up to 6 Å on each side of the interface, and the same atoms of each slab alone, for up to three pairs of endings. The values are those of the pair with the highest work of separation less the cost of its two cuts, which is the potential's less what the bare slabs gain in DFT. Band edges are those of the unstrained bulk crystals in HSE06, plus any spin–orbit shift from r²SCAN in VASP, lined up by the atoms' potentials in each slab's middle, and followed to the interface along any field there.", "check_against_measurements": {"summary": "The barriers were compared with published measurements on 249 pairs, whatever face was measured and with a pair's two barriers related by its measured gap, and were 0.45 eV off for electrons and 0.53 for holes (root mean square), with the largest misses on wide gaps. Their differences between two substrates under one metal beat predicting none, though for electrons only narrowly without the gaps of over 5 eV, but those between two metals on one substrate didn't: they were 0.44 eV off against 0.38, though 70% of those measured at 0.2 eV or more had the right sign. The works were compared with those of 62 pairs, mostly from liquid drops on ceramics or glass and then raised by 28% (the median by which the solid metals' calculated surface energies exceed their liquids' measured surface tensions), and were 0.76 J/m² too high on average, most of all on nitrides, SiC and diamond, and their differences were worse than predicting none (1.04 against 0.54 J/m²). The dipole is unchecked. Where two metals' barriers were calculated to differ by 0.65 eV or more, the measured difference was typically a third of that, so a ranking of metals is the calculation's, and may not hold in real contacts. The 25 electron barriers that were calculated at 0.6 eV or less, with 1.5 eV or more for holes, were 0.5 eV too low on average. About a fifth of the library was added after this comparison: most of its magnets, ordered alloys and semimetals, every crystal of over 24 atoms, and those with Pr, Nd or a noble gas. Eleven electron barriers with those metals, seven of them Cr's, were then 0.77 eV off, or 0.43 without Cr on BN, which was 2.2 eV too low. Three more were stopped unfinished.", "properties": {"electron barrier": {"bar": "missed, with an error in a change of substrate of 0.63 eV, against a bar of 0.40 and 1.31 for predicting no change", "least_change_taken_as_resolved": "0.65 eV"}, "hole barrier": {"bar": "missed, with an error in a change of substrate of 0.80 eV, against a bar of 0.40 and 1.71 for predicting no change", "least_change_taken_as_resolved": "0.8 eV"}}, "failed": {"a barrier's change between two metals on one substrate": "an error of 0.44 eV, against a bar of 0.40 and 0.38 for predicting no change", "work of separation": "an error in a change of 1.04 J/m², against a bar of 0.45 and 0.54 for predicting no change"}}, "known_limit": "Against measurements of liquid metals on crystals with a gap, this method's works of separation did worse than predicting no change. They are those of ideal, clean faces, and can be many times the measured ones, above all on diamond, SiC and nitrides. Our DFT code often warns that a k-mesh, which is shifted off Γ, lacks the crystal's symmetry. For 107 bulk crystals with that warning, the HSE06 gaps were within 0.1 eV of VASP's. Its effect on the slabs is untested.", "warnings": ["Nothing tests how far the two crystals would react in time, or whether this interface could be grown. Other faces, endings or oxygen contents can give very different values."], "substrate": {"formula": "CdCl2", "space_group": "R-3m", "lattice_lengths_A": [3.84, 3.84, 17.376], "face": "(0001)", "cells_in_the_ending": 1, "outer_planes_before_relaxing": "Cl, Cd at 1.4 Å, Cl at 2.9 Å", "on_the_relaxed_bare_face": "each element's outermost atom lies at a depth of 0.0 Å for Cl and 1.4 Å for Cd", "hse06_gap_eV": 4.86, "r2scan_rvv10_gap_without_spin_orbit_coupling_eV": 4.06, "spin_orbit_coupling_included": true, "bare_ionisation_energy_eV": 8.77, "bare_electron_affinity_eV": 3.91}, "film": {"formula": "TaS3", "space_group": "P2_1/m", "lattice_lengths_A": [9.538, 3.348, 14.719], "face": "(10-1)", "cells_in_the_ending": 1, "outer_planes_before_relaxing": "S, S₃ at 0.7 Å, S at 1.0 Å, S at 1.4 Å", "on_the_relaxed_bare_face": "each element's outermost atom lies at a depth of 0.0 Å for S and 1.9 Å for Ta", "note": "The lattice lengths are the unstrained crystal's, and the bare levels the strained film's.", "bare_work_function_eV": 4.89}, "fit": "2 cells of TaS₃(10-1) on 8 of CdCl₂(0001), with [010] along [10-10], in 102.2 Å² and 192 atoms; the film is strained by +2.8% and −0.7% in the plane and −0.2% along its normal", "values": {"electron_barrier_eV": 0.95, "hole_barrier_eV": 3.91, "work_of_separation_J_per_m2": 0.2, "shortest_distance_across_A": 3.36, "interface_dipole_eV": 0.03}, "standard_errors": {}, "definitions": {"electron_barrier_eV": "The substrate's conduction edge less the Fermi level.", "hole_barrier_eV": "The Fermi level less the substrate's valence edge.", "work_of_separation_J_per_m2": "The energy to part the interface into two relaxed slabs, with the film still strained.", "shortest_distance_across_A": "The shortest distance between an atom of the substrate and one of the film.", "interface_dipole_eV": "How far joining raises the film's levels against the substrate's, from where a common vacuum level puts them."}, "search": ["the learned potential PET-MAD, with D3's dispersion, relaxed 32 placings, and has a work of separation of 0.23 J/m² for this one", "CdCl₂ ends, before relaxing and in one cell of its face, in Cl, Cd at 1.4 Å, Cl at 2.9 Å", "TaS₃ ends, before relaxing and in one cell of its face, in S, S₃ at 0.7 Å, S at 1.0 Å, S at 1.4 Å"], "other_endings": [], "bonding": "shortest distance across 3.36 Å (S–Cl, the film's atom first); contacts within 1.17 times their covalent radii and 0.7 Å of both atoms' shortest: none", "structure": {"cell_A": [[0.0, 6.651, 0.0], [-15.361, 0.0, 0.0], [0.0, 0.0, 53.76]], "symbols": "Cl Cd Cl Cl Cd Cl Cl Cd Cl Cl Cd Cl Cl Cd Cl Cl Cd Cl Cl Cd Cl Cl Cd Cl Cl Cd Cl Cl Cd Cl Cl Cd Cl Cl Cd Cl Cl Cd Cl Cl Cd Cl Cl Cd Cl Cl Cd Cl Cl Cd Cl Cl Cd Cl Cl Cd Cl Cl Cd Cl Cl Cd Cl Cl Cd Cl Cl Cd Cl Cl Cd Cl Cl Cd Cl Cl Cd Cl Cl Cd Cl Cl Cd Cl Cl Cd Cl Cl Cd Cl Cl Cd Cl Cl Cd Cl S S S S S S Ta Ta Ta S S S S S S Ta Ta Ta S S S S S S S S S S S S Ta Ta Ta S S S S S S Ta Ta Ta S S S S S S S S S S S S Ta Ta Ta S S S S S S Ta Ta Ta S S S S S S S S S S S S Ta Ta Ta S S S S S S Ta Ta Ta S S S S S S", "substrate_atoms": 96, "positions_from_the_learned_potential_A": [[-9.6, 1.11, 7.19], [-9.6, 3.32, 8.63], [-11.52, 2.22, 10.07], [-9.6, 3.33, 13.03], [-11.52, 2.22, 14.47], [-9.6, 1.11, 15.91], [-11.52, 2.22, 18.82], [-9.6, 1.11, 20.26], [-9.6, 3.33, 21.7], [-9.58, 1.09, 24.63], [-11.54, 6.64, 25.99], [-11.57, 2.21, 27.42], [-11.52, 4.43, 7.19], [-11.52, 6.65, 8.63], [-13.44, 5.54, 10.07], [-11.52, 6.65, 13.03], [-13.44, 5.54, 14.47], [-11.52, 4.43, 15.91], [-13.44, 5.54, 18.82], [-11.52, 4.43, 20.26], [-11.52, 6.65, 21.7], [-11.52, 4.43, 24.6], [-13.48, 3.33, 25.99], [-13.41, 5.53, 27.5], [-5.76, 1.11, 7.19], [-5.76, 3.32, 8.63], [-7.68, 2.22, 10.07], [-5.76, 3.33, 13.03], [-7.68, 2.22, 14.47], [-5.76, 1.11, 15.91], [-7.68, 2.22, 18.82], [-5.76, 1.11, 20.26], [-5.76, 3.33, 21.7], [-5.77, 1.11, 24.69], [-7.68, 6.65, 26.09], [-7.73, 2.22, 27.57], [-7.68, 4.43, 7.19], [-7.68, 6.65, 8.63], [-9.6, 5.54, 10.07], [-7.68, 6.65, 13.03], [-9.6, 5.54, 14.47], [-7.68, 4.43, 15.91], [-9.6, 5.54, 18.82], [-7.68, 4.43, 20.26], [-7.68, 6.65, 21.7], [-7.66, 4.42, 24.67], [-9.6, 3.32, 26.03], [-9.61, 5.54, 27.49], [-1.92, 1.11, 7.19], [-1.92, 3.32, 8.63], [-3.84, 2.22, 10.07], [-1.92, 3.33, 13.03], [-3.84, 2.22, 14.47], [-1.92, 1.11, 15.91], [-3.84, 2.22, 18.82], [-1.92, 1.11, 20.26], [-1.92, 3.33, 21.7], [-1.94, 1.11, 24.68], [-3.85, 6.63, 26.09], [-3.86, 2.2, 27.56], [-3.84, 4.43, 7.19], [-3.84, 6.65, 8.63], [-5.76, 5.54, 10.07], [-3.84, 6.65, 13.03], [-5.76, 5.54, 14.47], [-3.84, 4.43, 15.91], [-5.76, 5.54, 18.82], [-3.84, 4.43, 20.26], [-3.84, 6.65, 21.7], [-3.86, 4.41, 24.69], [-5.78, 3.32, 26.13], [-5.78, 5.54, 27.57], [-13.44, 1.11, 7.19], [-13.44, 3.32, 8.63], [-0.0, 2.22, 10.07], [-13.44, 3.33, 13.03], [-0.0, 2.22, 14.47], [-13.44, 1.11, 15.91], [-0.0, 2.22, 18.82], [-13.44, 1.11, 20.26], [-13.44, 3.33, 21.7], [-13.49, 1.09, 24.61], [-0.01, 0.0, 26.11], [-15.34, 2.22, 27.53], [-0.0, 4.43, 7.19], [-0.0, 6.65, 8.63], [-1.92, 5.54, 10.07], [-0.0, 6.65, 13.03], [-1.92, 5.54, 14.47], [-0.0, 4.43, 15.91], [-1.92, 5.54, 18.82], [-0.0, 4.43, 20.26], [-0.0, 6.65, 21.7], [-0.04, 4.45, 24.65], [-1.93, 3.31, 26.1], [-1.94, 5.53, 27.54], [-14.83, 5.6, 46.57], [-9.31, 0.61, 45.9], [-6.37, 0.61, 45.83], [-12.19, 0.61, 45.73], [-4.3, 0.61, 45.54], [-1.04, 5.6, 45.24], [-14.57, 0.61, 44.7], [-10.62, 5.6, 44.67], [-5.53, 5.6, 44.12], [-8.04, 5.6, 43.48], [-13.32, 5.6, 43.36], [-3.19, 5.6, 43.01], [-10.57, 0.61, 42.78], [-0.45, 0.61, 42.43], [-5.72, 0.61, 42.3], [-8.24, 0.61, 41.66], [-3.13, 0.61, 41.13], [-14.55, 5.6, 41.1], [-12.72, 0.61, 40.59], [-9.45, 5.59, 40.22], [-1.57, 5.61, 40.05], [-7.39, 5.6, 39.96], [-4.44, 5.59, 39.89], [-14.29, 0.62, 39.23], [-11.5, 5.59, 37.62], [-5.98, 0.62, 36.95], [-3.05, 0.63, 36.88], [-8.85, 0.61, 36.8], [-0.98, 0.61, 36.63], [-13.06, 5.6, 36.26], [-11.22, 0.61, 35.76], [-7.29, 5.61, 35.72], [-2.19, 5.61, 35.19], [-4.71, 5.61, 34.55], [-9.97, 5.6, 34.43], [-15.22, 5.61, 34.07], [-7.24, 0.62, 33.83], [-12.45, 0.61, 33.5], [-2.39, 0.62, 33.37], [-4.9, 0.62, 32.73], [-15.17, 0.62, 32.17], [-11.22, 5.6, 32.16], [-9.4, 0.61, 31.61], [-6.13, 5.61, 31.31], [-13.6, 5.6, 31.15], [-4.07, 5.6, 31.01], [-1.12, 5.61, 30.95], [-10.99, 0.6, 30.3], [-14.83, 2.28, 46.57], [-9.31, 3.94, 45.9], [-6.37, 3.94, 45.83], [-12.19, 3.94, 45.73], [-4.3, 3.93, 45.54], [-1.04, 2.27, 45.24], [-14.57, 3.94, 44.7], [-10.62, 2.28, 44.67], [-5.53, 2.27, 44.12], [-8.04, 2.27, 43.48], [-13.32, 2.27, 43.36], [-3.19, 2.27, 43.01], [-10.57, 3.94, 42.78], [-0.45, 3.94, 42.43], [-5.72, 3.94, 42.3], [-8.24, 3.93, 41.66], [-3.13, 3.94, 41.13], [-14.55, 2.27, 41.1], [-12.72, 3.93, 40.59], [-9.45, 2.27, 40.22], [-1.57, 2.28, 40.05], [-7.39, 2.27, 39.96], [-4.44, 2.26, 39.89], [-14.29, 3.95, 39.23], [-11.5, 2.26, 37.62], [-5.98, 3.95, 36.95], [-3.05, 3.96, 36.88], [-8.85, 3.93, 36.8], [-0.98, 3.94, 36.63], [-13.06, 2.27, 36.26], [-11.22, 3.93, 35.76], [-7.29, 2.28, 35.72], [-2.19, 2.28, 35.19], [-4.71, 2.28, 34.55], [-9.97, 2.27, 34.43], [-15.23, 2.28, 34.06], [-7.24, 3.94, 33.83], [-12.46, 3.93, 33.5], [-2.39, 3.95, 33.37], [-4.9, 3.95, 32.73], [-15.18, 3.94, 32.17], [-11.22, 2.27, 32.16], [-9.4, 3.94, 31.61], [-6.11, 2.29, 31.28], [-13.61, 2.28, 31.13], [-4.04, 2.28, 31.05], [-1.12, 2.28, 30.95], [-11.0, 3.93, 30.3]], "relaxed_positions_A": [[-9.6, 1.11, 7.19], [-9.6, 3.32, 8.63], [-11.52, 2.22, 10.07], [-9.6, 3.33, 13.03], [-11.52, 2.22, 14.47], [-9.6, 1.11, 15.91], [-11.52, 2.22, 18.82], [-9.6, 1.11, 20.26], [-9.6, 3.33, 21.7], [-9.58, 1.1, 24.62], [-11.54, 6.64, 26.0], [-11.56, 2.21, 27.41], [-11.52, 4.43, 7.19], [-11.52, 6.65, 8.63], [-13.44, 5.54, 10.07], [-11.52, 6.65, 13.03], [-13.44, 5.54, 14.47], [-11.52, 4.43, 15.91], [-13.44, 5.54, 18.82], [-11.52, 4.43, 20.26], [-11.52, 6.65, 21.7], [-11.52, 4.43, 24.59], [-13.48, 3.33, 26.0], [-13.42, 5.53, 27.49], [-5.76, 1.11, 7.19], [-5.76, 3.32, 8.63], [-7.68, 2.22, 10.07], [-5.76, 3.33, 13.03], [-7.68, 2.22, 14.47], [-5.76, 1.11, 15.91], [-7.68, 2.22, 18.82], [-5.76, 1.11, 20.26], [-5.76, 3.33, 21.7], [-5.77, 1.11, 24.68], [-7.68, 6.65, 26.1], [-7.73, 2.22, 27.56], [-7.68, 4.43, 7.19], [-7.68, 6.65, 8.63], [-9.6, 5.54, 10.07], [-7.68, 6.65, 13.03], [-9.6, 5.54, 14.47], [-7.68, 4.43, 15.91], [-9.6, 5.54, 18.82], [-7.68, 4.43, 20.26], [-7.68, 6.65, 21.7], [-7.66, 4.42, 24.66], [-9.6, 3.32, 26.04], [-9.61, 5.54, 27.48], [-1.92, 1.11, 7.19], [-1.92, 3.32, 8.63], [-3.84, 2.22, 10.07], [-1.92, 3.33, 13.03], [-3.84, 2.22, 14.47], [-1.92, 1.11, 15.91], [-3.84, 2.22, 18.82], [-1.92, 1.11, 20.26], [-1.92, 3.33, 21.7], [-1.94, 1.11, 24.67], [-3.85, 6.64, 26.1], [-3.86, 2.2, 27.55], [-3.84, 4.43, 7.19], [-3.84, 6.65, 8.63], [-5.76, 5.54, 10.07], [-3.84, 6.65, 13.03], [-5.76, 5.54, 14.47], [-3.84, 4.43, 15.91], [-5.76, 5.54, 18.82], [-3.84, 4.43, 20.26], [-3.84, 6.65, 21.7], [-3.87, 4.42, 24.68], [-5.78, 3.32, 26.14], [-5.78, 5.54, 27.56], [-13.44, 1.11, 7.19], [-13.44, 3.32, 8.63], [-0.0, 2.22, 10.07], [-13.44, 3.33, 13.03], [0.0, 2.22, 14.47], [-13.44, 1.11, 15.91], [0.0, 2.22, 18.82], [-13.44, 1.11, 20.26], [-13.44, 3.33, 21.7], [-13.49, 1.09, 24.61], [-0.01, 0.0, 26.12], [-15.35, 2.23, 27.51], [-0.0, 4.43, 7.19], [-0.0, 6.65, 8.63], [-1.92, 5.54, 10.07], [0.0, 6.65, 13.03], [-1.92, 5.54, 14.47], [0.0, 4.43, 15.91], [-1.92, 5.54, 18.82], [0.0, 4.43, 20.26], [0.0, 6.65, 21.7], [-0.04, 4.46, 24.64], [-1.93, 3.32, 26.12], [-1.94, 5.54, 27.54], [-14.83, 5.6, 46.58], [-9.31, 0.61, 45.9], [-6.37, 0.61, 45.83], [-12.19, 0.61, 45.73], [-4.3, 0.61, 45.55], [-1.04, 5.6, 45.24], [-14.57, 0.61, 44.7], [-10.62, 5.6, 44.68], [-5.53, 5.6, 44.12], [-8.04, 5.6, 43.48], [-13.32, 5.6, 43.37], [-3.19, 5.6, 43.01], [-10.57, 0.61, 42.78], [-0.45, 0.61, 42.43], [-5.72, 0.61, 42.3], [-8.24, 0.61, 41.66], [-3.13, 0.61, 41.13], [-14.55, 5.6, 41.1], [-12.72, 0.61, 40.59], [-9.45, 5.59, 40.23], [-1.57, 5.61, 40.05], [-7.38, 5.6, 39.97], [-4.44, 5.59, 39.9], [-14.29, 0.62, 39.24], [-11.5, 5.59, 37.62], [-5.98, 0.62, 36.96], [-3.05, 0.63, 36.89], [-8.84, 0.61, 36.8], [-0.98, 0.61, 36.63], [-13.06, 5.6, 36.27], [-11.22, 0.61, 35.76], [-7.29, 5.61, 35.72], [-2.19, 5.61, 35.2], [-4.71, 5.61, 34.55], [-9.97, 5.6, 34.42], [-15.21, 5.6, 34.09], [-7.24, 0.62, 33.83], [-12.47, 0.61, 33.51], [-2.37, 0.62, 33.36], [-4.89, 0.62, 32.72], [-15.18, 0.62, 32.2], [-11.23, 5.6, 32.17], [-9.4, 0.61, 31.6], [-6.12, 5.61, 31.29], [-13.61, 5.6, 31.14], [-4.05, 5.61, 31.01], [-1.12, 5.61, 30.96], [-11.0, 0.6, 30.3], [-14.83, 2.28, 46.58], [-9.31, 3.94, 45.9], [-6.37, 3.94, 45.83], [-12.19, 3.94, 45.73], [-4.3, 3.93, 45.55], [-1.04, 2.27, 45.24], [-14.57, 3.94, 44.7], [-10.62, 2.28, 44.68], [-5.53, 2.27, 44.12], [-8.04, 2.27, 43.48], [-13.32, 2.27, 43.37], [-3.19, 2.27, 43.01], [-10.57, 3.94, 42.78], [-0.45, 3.94, 42.43], [-5.72, 3.94, 42.3], [-8.24, 3.93, 41.66], [-3.13, 3.94, 41.13], [-14.55, 2.27, 41.1], [-12.72, 3.93, 40.59], [-9.45, 2.27, 40.23], [-1.57, 2.28, 40.05], [-7.38, 2.27, 39.97], [-4.44, 2.26, 39.9], [-14.29, 3.95, 39.24], [-11.5, 2.26, 37.62], [-5.98, 3.95, 36.96], [-3.05, 3.96, 36.89], [-8.84, 3.93, 36.8], [-0.98, 3.94, 36.63], [-13.06, 2.27, 36.27], [-11.22, 3.93, 35.76], [-7.29, 2.28, 35.72], [-2.19, 2.28, 35.2], [-4.71, 2.28, 34.55], [-9.97, 2.27, 34.42], [-15.21, 2.28, 34.08], [-7.24, 3.94, 33.83], [-12.47, 3.93, 33.51], [-2.37, 3.95, 33.36], [-4.89, 3.95, 32.72], [-15.18, 3.94, 32.2], [-11.23, 2.27, 32.16], [-9.4, 3.94, 31.6], [-6.11, 2.28, 31.28], [-13.61, 2.27, 31.12], [-4.03, 2.28, 31.04], [-1.13, 2.28, 30.97], [-11.01, 3.93, 30.3]], "largest_force_eV_per_A": 0.04}, "run_times": ["structure search with the learned potential PET-MAD and D3 (192 atoms): 236 s on 16 vCPUs (AMD EPYC).", "r²SCAN+rVV10 potentials and edges of a bulk crystal in our DFT code (3 atoms): 5 s on 16 vCPUs (AMD EPYC).", "HSE06 band edges of a bulk crystal in our DFT code (3 atoms): 5 s on 16 vCPUs (AMD EPYC).", "r²SCAN+rVV10 relaxation of a slab in our DFT code, 3 runs (96 to 192 atoms): 47 to 749 s each on 16 vCPUs (AMD EPYC, Intel Xeon).", "r²SCAN+rVV10 single point of a slab in our DFT code (192 atoms): 328 s on 60 vCPUs (Intel Xeon).", "r²SCAN+rVV10 single point of a slab in our DFT code, 2 runs (96 atoms): 60 to 69 s each on 16 vCPUs (AMD EPYC)."]}